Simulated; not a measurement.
{"formula": "CoNi2Pt6", "space_group": "Fmmm", "property": "orbital make-up of the electronic states", "method": {"name": "r²SCAN, with Löwdin's projections of the states", "program": "our DFT code", "known_error": "In our tests on 61 crystals, our DFT code and VASP agreed within 0.05 eV on a centre and 1 point on a share nine times in ten, but another choice of orbitals often changes a share by 10 to 60% of itself, and typically moves a centre by 0.1 eV, or by 0.3 for an early metal's d and 0.7 for a metal's p."}, "notes": ["Our DFT code projects the states on free atoms' orbitals, made orthogonal by Löwdin's method, and our own script averages over energy, so counts and shares are approximate.", "A shell's centre is the mean energy of the middle 80% of its filled states, over all its element's atoms, and its marks are the means around their 10% and 90% points. Its count includes its share of the bonds, so a formally empty shell has one too.", "Energies are from the Fermi level, and states are counted down to −12 eV. A shell may have gaps between its marks, so its centre is a mean and needn't be a level. Weight in a distant band can pull a mark far out, and the centre too.", "Densities of states are of both spins, and are converged to about 5%, except beside narrow peaks and in dips. Those at the Fermi level are averaged over about 0.1 eV, so beside a steep edge they take in its tail.", "The rest of the states lies in shells that aren't named, such as most elements' outer s, or in no orbital, as between the atoms. Most metals' empty p shells aren't projected on, so their neighbours' counts and shares take in part of that weight.", "These states are calculated without spin–orbit coupling, which would split Pt 5d.", "The remaining notes are on the crystal's structure and ground state.", "r²SCAN can give a metal moments that are too large, or that the real one lacks, and can choose the wrong order."], "values": {"filled_shells": {"Co 3d": {"electrons_per_atom": 7.5, "centre_eV": -2.93, "lower_mark_eV": -5.3, "upper_mark_eV": -0.6}, "Ni 3d": {"electrons_per_atom": 8.7, "centre_eV": -2.24, "lower_mark_eV": -4.5, "upper_mark_eV": -0.7}, "Pt 5d": {"electrons_per_atom": 9.0, "centre_eV": -3.5, "lower_mark_eV": -6.1, "upper_mark_eV": -0.9}}, "states_at_the_fermi_level_per_eV_per_atom": 0.77, "mean_states_per_eV_per_atom_in_ranges_from_the_fermi_level": {"−1.5 to 0 eV": 1.41, "−0.3 to 0 eV": 0.85, "0 to 0.3 eV": 0.71, "0 to 1.5 eV": 0.67}, "shares_at_the_fermi_level_percent": {"Pt 5d": 46, "Ni 3d": 29, "Co 3d": 14, "the rest": 10}, "states_at_the_fermi_level_per_eV_per_atom_of_its_element": {"Co 3d": 1.0, "Ni 3d": 1.01, "Pt 5d": 0.54}}, "structure": {"cell": {"a": 3.864, "b": 11.199, "c": 11.593}, "sites": [["Co", "4a", 0, 0, 0], ["Ni", "8i", 0, 0, 0.3351], ["Pt", "8h", 0, 0.3426, 0], ["Pt", "16m", 0, 0.1568, 0.1669]], "relaxed_in": "r²SCAN", "starting_structure": "a guess, made by putting other elements into another crystal's structure, and relaxing or resizing it with learned potentials"}, "ground_state": {"method": "r²SCAN", "program": "our DFT code", "energy_above_hull_meV_per_atom": 0, "magnetic_order": "ferromagnetic"}, "notes_on_the_results": {"notes": ["Within 1.5 eV of the Fermi level the density of states, per eV and atom and averaged over about 0.1 eV, is highest (1.83) at −1.45 eV. Within 1.5 eV of the Fermi level it is lowest (0.31) at the upper end of that range."]}, "run_times": {"this_property": ["Our DFT code, r²SCAN single point with density of states (9 atoms, 10×10×10 k-mesh, 19×19×19 k-mesh for the density of states, spin-polarised): 2.9 min on 16 vCPUs (AMD EPYC)."]}}